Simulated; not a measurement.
{"series": "Adsorption of ZrCp(NMe2)3 on the hydroxylated (100) faces of Si and Ge", "what_changes": "the share of Ge", "about": "These values are gathered from the members' own records, and the series may have further members that aren't given here. A pair of members is compared in the methods that have both. The methods disagree on it if two put it in opposite orders, each by more than any stated margin, and it's otherwise too close to tell if one is within that margin. Signs are counted likewise. A percentage is null where the mean size is within the margin. Agreement between methods doesn't show that they're right.", "quantities": [{"quantity": "adsorption energy, in eV", "methods_and_checks": ["Plane-wave PAW DFT, with one adsorbate in a periodic slab's cell. A learned potential proposed the poses, r²SCAN+rVV10 relaxed the best, and the other functionals took its lowest structure, which they relaxed again on metals and left as it was elsewhere, so another form may be lower in them. Each value is for the lowest structure found in which the adsorbate stays whole, counted from the clean slab and the free adsorbate, and is negative for binding. A member that reacted in every start, or in effect in its lowest structure, is missing. Reactions weren't searched for and no barrier was calculated, so a member with no remark on a lower product may be only metastable too. Members can also differ in their cell, as each one's coverage shows, and unlike surfaces in their slab's thickness and in how fully they're ended."], "members": [{"member": "Si(100)-(2×1), with one OH and one H on each dimer, and every OH on the same side of the row", "note": "0.8 per nm²; hydrogen-bonded; counted from a metastable form of the clean slab; the search also met a lower product of a reaction, at -2.55 eV in r²SCAN+rVV10; its class is unchecked against measurements", "r²SCAN+rVV10": -1.04, "rev-vdW-DF2": -1.0, "RPBE-D3": -0.99, "HSE06-D3": -1.1, "ωB97M-V": -1.03}, {"member": "Si₀.₅Ge₀.₅(100), with OH on each dimer's Si and H on its Ge, on alternate sides of the row", "note": "0.8 per nm²; Zr bonded to the surface's O at 2.24 Å; the search also met a lower product of a reaction, at -2.28 eV in r²SCAN+rVV10; its class is unchecked against measurements", "r²SCAN+rVV10": -1.07, "rev-vdW-DF2": -0.89, "RPBE-D3": -0.73, "HSE06-D3": -1.13, "ωB97M-V": -1.26}, {"member": "Ge(100)-(2×1), with one OH and one H on each dimer, and every OH on the same side of the row", "note": "0.8 per nm²; Zr bonded to the surface's O at 2.17 Å; the search also met a lower product of a reaction, at -2.14 eV in r²SCAN+rVV10; its class is unchecked against measurements", "r²SCAN+rVV10": -1.14, "rev-vdW-DF2": -0.97, "RPBE-D3": -0.75, "HSE06-D3": -1.09, "ωB97M-V": -1.2}], "agreement": {"margin": 0.05, "all methods": {"on_each_member's_sign": {"agree": 3, "disagree": 0}, "on_each_pair's_order": {"agree": 0, "disagree": 3}}, "rev-vdW-DF2 against r²SCAN+rVV10": {"on_each_member's_sign": {"agree": 3, "disagree": 0}, "on_each_pair's_order": {"agree": 1, "disagree": 0, "too_close_to_tell": 2}, "mean_difference": 0.13, "mean_absolute_difference_as_percent_of_the_mean_size": 12.0, "mean_absolute_difference_in_changes_between_members_as_percent_of_their_mean_size": 140.0}, "RPBE-D3 against r²SCAN+rVV10": {"on_each_member's_sign": {"agree": 3, "disagree": 0}, "on_each_pair's_order": {"agree": 0, "disagree": 1, "too_close_to_tell": 2}, "mean_difference": 0.26, "mean_absolute_difference_as_percent_of_the_mean_size": 24.0, "mean_absolute_difference_in_changes_between_members_as_percent_of_their_mean_size": 340.0}, "HSE06-D3 against r²SCAN+rVV10": {"on_each_member's_sign": {"agree": 3, "disagree": 0}, "on_each_pair's_order": {"agree": 0, "disagree": 0, "too_close_to_tell": 3}, "mean_difference": -0.0233, "mean_absolute_difference_as_percent_of_the_mean_size": 5.2, "mean_absolute_difference_in_changes_between_members_as_percent_of_their_mean_size": 110.0}, "ωB97M-V against r²SCAN+rVV10": {"on_each_member's_sign": {"agree": 3, "disagree": 0}, "on_each_pair's_order": {"agree": 1, "disagree": 1, "too_close_to_tell": 1}, "mean_difference": -0.08, "mean_absolute_difference_as_percent_of_the_mean_size": 8.0, "mean_absolute_difference_in_changes_between_members_as_percent_of_their_mean_size": 200.0}}}]}